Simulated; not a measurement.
{"material": "Fm-3m ZrO₂(111) on I-42d MgGeAs₂(100)", "family": "junctions of semiconductors and insulators", "design": {"substrate": "MgGeAs2", "film": "ZrO2 Fm-3m", "fit": 1}, "method": "One abrupt interface between two stoichiometric slabs in vacuum, at 0 K, with the film strained to the substrate. Indices are on the axes of each space group's standard setting. Each crystal was relaxed beforehand in r²SCAN+rVV10 in VASP. The learned potential PET-MAD ranked its faces and endings, and with D3 chose the arrangement, and but for magnetic metals and some other magnets set the film's thinning and inner displacements and each slab's far face, which DFT holds as they are. r²SCAN+rVV10 in our DFT code (PAW, 480 eV, dipole correction) relaxed up to 6 Å on each side of the interface, and the same atoms of each slab alone, for up to three pairs of endings. The values are those of the pair with the highest work of separation less the cost of its two cuts, which is the potential's less what the bare slabs gain in DFT. Band edges are those of the unstrained bulk crystals in HSE06, plus any spin–orbit shift from r²SCAN in VASP, lined up by the atoms' potentials in each slab's middle, and followed to the interface along any field there.", "check_against_measurements": {"summary": "The valence offsets were compared with published measurements on 103 pairs, whatever face was measured, and the conduction offsets on 40, many of them derived from measured gaps. They were 0.91 and 0.93 eV off (root mean square). Half of the valence offsets were within 0.38 eV, but 19 missed by over 1 eV, and the worst by 3.9 eV. Sorted afterwards, those with a face that is said to be made neutral by a partly filled plane, or with a warning of a field, did no better than predicting no change, and those with a gap of over 6 eV were about 1.2 eV off. The work and the dipole are unchecked. About a fifth of the library was added after this comparison: most of its magnets, ordered alloys and semimetals, every crystal of over 24 atoms, and those with Pr, Nd or a noble gas.", "properties": {"valence offset": {"bar": "missed, with a mean error in a change of 0.92 eV, against a bar of 0.35 and 1.76 for predicting no change", "least_change_taken_as_resolved": "0.95 eV"}, "conduction offset": {"bar": "missed, with a mean error in a change of 0.70 eV, against a bar of 0.35 and 1.42 for predicting no change", "least_change_taken_as_resolved": "0.95 eV"}}}, "warnings": ["Nothing tests how far the two crystals would react in time, or whether this interface could be grown. Other faces, endings or oxygen contents can give very different values."], "caution": "Some of these results are doubtful; see the notes after them.", "substrate": {"formula": "MgGeAs2", "space_group": "I-42d", "lattice_lengths_A": [5.944, 5.944, 11.071], "face": "(100)", "cells_in_the_ending": 1, "outer_planes_before_relaxing": "As₂, Mg₂Ge₂ at 1.5 Å, As₄ at 3.0 Å (the cut goes through a plane of As₄, and leaves it partly filled, with As₂)", "on_the_relaxed_bare_face": "each element's outermost atom lies at a depth of 0.0 Å for As, 1.6 Å for Ge and 1.7 Å for Mg", "hse06_gap_eV": 1.51, "r2scan_rvv10_gap_without_spin_orbit_coupling_eV": 1.25, "spin_orbit_coupling_included": true, "bare_ionisation_energy_eV": 5.25, "bare_electron_affinity_eV": 3.74}, "film": {"formula": "ZrO2", "space_group": "Fm-3m", "lattice_lengths_A": [5.081, 5.081, 5.081], "face": "(111)", "cells_in_the_ending": 1, "outer_planes_before_relaxing": "O, Zr at 0.7 Å, O at 1.5 Å, O at 2.9 Å", "on_the_relaxed_bare_face": "each element's outermost atom lies at a depth of 0.0 Å for O and 0.8 Å for Zr", "note": "The lattice lengths are the unstrained crystal's, and the bare levels the strained film's.", "hse06_gap_eV": 5.0, "r2scan_rvv10_gap_without_spin_orbit_coupling_eV": 3.89, "spin_orbit_coupling_included": true, "bare_ionisation_energy_eV": 7.96, "bare_electron_affinity_eV": 2.96}, "fit": "6 cells of ZrO₂(111) on 1 of MgGeAs₂(100), with [1-21] along [010], in 65.8 Å² and 190 atoms; the film is strained by +2.7% and −4.5% in the plane and +1.3% along its normal", "values": {"valence_offset_eV": -3.29, "conduction_offset_eV": 0.19, "work_of_separation_J_per_m2": 0.88, "shortest_distance_across_A": 1.99, "interface_dipole_eV": -0.59, "alignment": "straddling (type I), with the lower conduction edge in MgGeAs₂ and the higher valence edge in MgGeAs₂"}, "standard_errors": {}, "definitions": {"valence_offset_eV": "The film's valence edge less the substrate's.", "conduction_offset_eV": "The film's conduction edge less the substrate's.", "work_of_separation_J_per_m2": "The energy to part the interface into two relaxed slabs, with the film still strained.", "shortest_distance_across_A": "The shortest distance between an atom of the substrate and one of the film.", "interface_dipole_eV": "How far joining raises the film's levels against the substrate's, from where a common vacuum level puts them."}, "search": ["the learned potential PET-MAD, with D3's dispersion, relaxed 32 placings of 2 pairs of endings, and has a work of separation of 1.00 J/m² for this one", "MgGeAs₂ ends, before relaxing and in one cell of its face, in As₂, Mg₂Ge₂ at 1.5 Å, As₄ at 3.0 Å (the cut goes through a plane of As₄, and leaves it partly filled, with As₂)", "ZrO₂ ends, before relaxing and in one cell of its face, in O, Zr at 0.7 Å, O at 1.5 Å, O at 2.9 Å"], "other_endings": ["in the same DFT with MgGeAs₂ ending in MgGe, As₄ at 1.5 Å, Mg₂Ge₂ at 3.0 Å (the cut goes through a plane of Mg₂Ge₂, and leaves it partly filled, with MgGe), which ranks 0.23 J/m² behind: valence offset −3.43 eV, conduction offset +0.05 eV, dipole −0.15 eV and work of separation 0.72 J/m², with a bare ionisation energy of 4.68 eV for MgGeAs₂ and O–Ge nearest across (its joined cell's furthest atom, of Mg, moved 1.47 Å; less sure, for a rearranged joined cell and a rearranged bare slab)"], "bonding": "shortest distance across 1.99 Å (O–Mg, the film's atom first); contacts within 1.17 times their covalent radii and 0.7 Å of both atoms' shortest: O–Mg 3.0 per nm² at 1.99 Å, Zr–As 3.0 per nm² at 2.78–2.80 Å", "structure": {"cell_A": [[5.944, 0.0, 0.0], [0.0, 11.071, 0.0], [0.0, 0.0, 57.6]], "symbols": "As As Mg Mg Ge Ge As As As As Mg Mg Ge Ge As As As As Mg Mg Ge Ge As As As As Mg Mg Ge Ge As As As As Mg Mg Ge Ge As As As As Mg Mg Ge Ge As As As As Mg Mg Ge Ge As As As As Mg Mg Ge Ge As As O Zr O O Zr O O Zr O O Zr O O Zr O O Zr O O Zr O O Zr O O Zr O O Zr O O Zr O O Zr O O Zr O O Zr O O Zr O O Zr O O Zr O O Zr O O Zr O O Zr O O Zr O O Zr O O Zr O O Zr O O Zr O O Zr O O Zr O O Zr O O Zr O O Zr O O Zr O O Zr O O Zr O O Zr O O Zr O O Zr O O Zr O O Zr O O Zr O O Zr O O Zr O O Zr O", "substrate_atoms": 64, "positions_from_the_learned_potential_A": [[1.13, 0.45, 6.63], [5.21, 9.9, 6.84], [2.4, 6.35, 8.6], [0.39, 2.21, 8.39], [3.02, 10.81, 8.21], [0.49, 8.21, 8.22], [1.68, 9.61, 9.84], [4.73, 6.98, 9.54], [4.2, 1.45, 9.55], [1.48, 4.18, 9.76], [5.89, 0.04, 11.13], [3.15, 8.17, 11.28], [5.89, 5.54, 11.13], [2.98, 2.79, 11.15], [4.46, 4.15, 12.5], [1.63, 1.38, 12.65], [1.34, 6.92, 12.65], [4.46, 9.69, 12.79], [2.97, 5.54, 14.13], [5.94, 2.77, 14.13], [2.97, 0.0, 14.13], [5.94, 8.3, 14.13], [1.49, 9.69, 15.47], [4.61, 6.92, 15.62], [4.31, 1.38, 15.62], [1.49, 4.15, 15.77], [5.94, 0.0, 17.11], [2.97, 8.3, 17.11], [5.94, 5.54, 17.11], [2.97, 2.77, 17.11], [4.46, 4.15, 18.44], [1.63, 1.38, 18.59], [1.34, 6.92, 18.59], [4.46, 9.69, 18.74], [2.97, 5.54, 20.08], [5.94, 2.77, 20.08], [2.97, 0.0, 20.08], [5.94, 8.3, 20.08], [1.49, 9.69, 21.42], [4.61, 6.92, 21.56], [4.31, 1.38, 21.56], [1.49, 4.15, 21.71], [5.94, 0.0, 23.05], [2.97, 8.3, 23.05], [5.94, 5.54, 23.05], [2.97, 2.77, 23.05], [4.46, 4.15, 24.39], [1.63, 1.38, 24.54], [1.34, 6.92, 24.54], [4.46, 9.69, 24.68], [3.03, 5.64, 26.04], [5.58, 2.38, 25.84], [2.95, 10.99, 26.07], [0.05, 8.39, 26.07], [1.4, 9.85, 27.54], [4.63, 7.12, 27.58], [4.19, 1.23, 27.66], [1.3, 3.9, 26.9], [0.3, 0.84, 29.37], [2.84, 8.32, 29.21], [5.92, 5.22, 28.43], [2.39, 2.53, 28.63], [3.81, 4.28, 29.61], [1.93, 5.95, 29.73], [3.08, 9.6, 50.97], [1.18, 9.6, 50.14], [2.09, 0.38, 49.38], [1.22, 9.6, 47.97], [2.2, 0.38, 47.21], [3.18, 9.6, 46.46], [2.29, 0.38, 45.0], [3.26, 9.6, 44.25], [1.26, 9.6, 43.49], [3.29, 9.6, 42.03], [1.28, 9.6, 41.28], [2.25, 0.38, 40.52], [1.3, 9.6, 39.06], [2.27, 0.38, 38.3], [3.24, 9.6, 37.55], [2.35, 0.38, 36.07], [3.33, 9.65, 35.38], [1.37, 9.55, 34.59], [3.54, 9.63, 33.25], [1.5, 9.61, 32.41], [2.48, 0.34, 31.58], [3.08, 2.22, 50.97], [1.18, 2.22, 50.14], [2.09, 4.07, 49.38], [1.22, 2.22, 47.97], [2.2, 4.07, 47.21], [3.18, 2.22, 46.46], [2.29, 4.07, 45.0], [3.26, 2.22, 44.25], [1.26, 2.22, 43.49], [3.29, 2.22, 42.03], [1.28, 2.22, 41.28], [2.25, 4.07, 40.52], [1.3, 2.22, 39.06], [2.27, 4.07, 38.3], [3.24, 2.22, 37.55], [2.31, 4.06, 36.12], [3.35, 2.25, 35.33], [1.45, 2.28, 34.48], [3.67, 2.21, 33.0], [1.48, 2.05, 32.36], [2.23, 3.91, 31.86], [0.11, 0.38, 50.97], [4.15, 0.37, 50.14], [5.06, 2.22, 49.38], [4.19, 0.38, 47.97], [5.17, 2.22, 47.21], [0.21, 0.38, 46.46], [5.27, 2.22, 45.0], [0.29, 0.38, 44.25], [4.23, 0.38, 43.49], [0.31, 0.38, 42.03], [4.25, 0.38, 41.28], [5.22, 2.22, 40.52], [4.28, 0.38, 39.06], [5.25, 2.22, 38.3], [0.27, 0.38, 37.55], [5.37, 2.24, 36.03], [0.36, 0.34, 35.37], [4.31, 0.42, 34.62], [0.5, 0.33, 33.26], [4.46, 0.35, 32.42], [5.75, 1.51, 31.14], [3.08, 5.91, 50.97], [1.18, 5.91, 50.14], [2.09, 7.76, 49.38], [1.22, 5.91, 47.97], [2.2, 7.76, 47.21], [3.18, 5.91, 46.46], [2.29, 7.76, 45.0], [3.26, 5.91, 44.25], [1.26, 5.91, 43.49], [3.29, 5.91, 42.03], [1.28, 5.91, 41.28], [2.25, 7.76, 40.52], [1.3, 5.91, 39.06], [2.27, 7.76, 38.3], [3.24, 5.91, 37.55], [2.39, 7.75, 36.05], [3.31, 5.93, 35.39], [1.27, 5.81, 34.58], [3.19, 6.1, 32.98], [1.18, 5.66, 32.44], [2.85, 8.5, 31.15], [0.11, 4.07, 50.97], [4.15, 4.06, 50.14], [5.06, 5.91, 49.38], [4.19, 4.07, 47.97], [5.17, 5.91, 47.21], [0.21, 4.07, 46.46], [5.27, 5.91, 45.0], [0.29, 4.07, 44.25], [4.23, 4.07, 43.49], [0.31, 4.07, 42.03], [4.25, 4.07, 41.28], [5.22, 5.91, 40.52], [4.28, 4.07, 39.06], [5.25, 5.91, 38.3], [0.27, 4.07, 37.55], [5.31, 5.9, 36.11], [0.34, 4.06, 35.38], [4.18, 4.18, 34.59], [0.15, 3.91, 33.05], [4.16, 4.33, 32.44], [5.27, 6.02, 31.64], [0.11, 7.76, 50.97], [4.15, 7.75, 50.14], [5.06, 9.6, 49.38], [4.19, 7.76, 47.97], [5.17, 9.6, 47.21], [0.21, 7.76, 46.46], [5.27, 9.6, 45.0], [0.29, 7.76, 44.25], [4.23, 7.76, 43.49], [0.31, 7.76, 42.03], [4.25, 7.76, 41.28], [5.22, 9.6, 40.52], [4.28, 7.76, 39.06], [5.25, 9.6, 38.3], [0.27, 7.76, 37.55], [5.34, 9.59, 36.06], [0.38, 7.74, 35.34], [4.43, 7.68, 34.5], [0.66, 7.74, 33.0], [4.48, 7.89, 32.37], [5.54, 9.62, 31.52]], "relaxed_positions_A": [[1.13, 0.45, 6.63], [5.21, 9.9, 6.84], [2.4, 6.35, 8.6], [0.39, 2.21, 8.39], [3.02, 10.81, 8.21], [0.49, 8.21, 8.22], [1.68, 9.61, 9.84], [4.73, 6.98, 9.54], [4.2, 1.45, 9.55], [1.48, 4.18, 9.76], [5.89, 0.04, 11.13], [3.15, 8.17, 11.28], [5.89, 5.54, 11.13], [2.98, 2.79, 11.15], [4.46, 4.15, 12.5], [1.63, 1.38, 12.65], [1.34, 6.92, 12.65], [4.46, 9.69, 12.79], [2.97, 5.54, 14.13], [5.94, 2.77, 14.13], [2.97, 0.0, 14.13], [5.94, 8.3, 14.13], [1.49, 9.69, 15.47], [4.61, 6.92, 15.62], [4.31, 1.38, 15.62], [1.49, 4.15, 15.77], [5.94, 0.0, 17.11], [2.97, 8.3, 17.11], [5.94, 5.54, 17.11], [2.97, 2.77, 17.11], [4.46, 4.15, 18.44], [1.63, 1.38, 18.59], [1.34, 6.92, 18.59], [4.46, 9.69, 18.74], [2.97, 5.54, 20.08], [5.94, 2.77, 20.08], [2.97, 0.0, 20.08], [5.94, 8.3, 20.08], [1.49, 9.69, 21.42], [4.61, 6.92, 21.56], [4.31, 1.38, 21.56], [1.49, 4.15, 21.71], [5.94, 0.0, 23.05], [2.97, 8.3, 23.05], [5.94, 5.54, 23.05], [2.97, 2.77, 23.05], [4.46, 4.15, 24.39], [1.63, 1.38, 24.54], [1.34, 6.92, 24.54], [4.46, 9.69, 24.68], [3.04, 5.63, 26.03], [5.6, 2.4, 25.85], [2.95, 11.0, 26.05], [0.05, 8.4, 26.05], [1.4, 9.85, 27.54], [4.64, 7.12, 27.57], [4.18, 1.24, 27.66], [1.33, 3.91, 26.94], [0.28, 0.84, 29.3], [2.86, 8.33, 29.17], [5.94, 5.25, 28.42], [2.38, 2.53, 28.67], [3.83, 4.3, 29.61], [1.95, 5.97, 29.77], [3.07, 9.6, 50.98], [1.17, 9.59, 50.15], [2.08, 0.37, 49.39], [1.21, 9.59, 47.98], [2.19, 0.37, 47.22], [3.17, 9.59, 46.47], [2.28, 0.37, 45.01], [3.25, 9.6, 44.25], [1.25, 9.6, 43.5], [3.27, 9.6, 42.03], [1.27, 9.6, 41.28], [2.24, 0.37, 40.53], [1.29, 9.6, 39.06], [2.26, 0.37, 38.31], [3.23, 9.6, 37.55], [2.35, 0.38, 36.09], [3.34, 9.64, 35.36], [1.37, 9.56, 34.6], [3.54, 9.62, 33.26], [1.52, 9.61, 32.4], [2.5, 0.33, 31.6], [3.07, 2.22, 50.98], [1.17, 2.21, 50.15], [2.08, 4.06, 49.39], [1.21, 2.21, 47.98], [2.19, 4.06, 47.22], [3.17, 2.21, 46.47], [2.28, 4.06, 45.01], [3.25, 2.22, 44.25], [1.25, 2.22, 43.5], [3.27, 2.22, 42.03], [1.27, 2.22, 41.28], [2.24, 4.06, 40.53], [1.29, 2.22, 39.06], [2.26, 4.06, 38.31], [3.23, 2.22, 37.55], [2.3, 4.05, 36.14], [3.35, 2.25, 35.28], [1.45, 2.28, 34.47], [3.7, 2.21, 33.01], [1.48, 2.03, 32.32], [2.22, 3.9, 31.93], [0.1, 0.37, 50.98], [4.14, 0.36, 50.15], [5.05, 2.21, 49.39], [4.18, 0.37, 47.98], [5.16, 2.22, 47.22], [0.2, 0.37, 46.47], [5.26, 2.22, 45.01], [0.28, 0.37, 44.25], [4.22, 0.37, 43.5], [0.3, 0.37, 42.03], [4.24, 0.37, 41.28], [5.21, 2.22, 40.53], [4.27, 0.37, 39.06], [5.23, 2.22, 38.31], [0.26, 0.37, 37.55], [5.38, 2.23, 36.05], [0.37, 0.34, 35.36], [4.31, 0.4, 34.63], [0.5, 0.34, 33.26], [4.47, 0.35, 32.4], [5.76, 1.47, 31.13], [3.07, 5.91, 50.98], [1.17, 5.9, 50.15], [2.08, 7.75, 49.39], [1.21, 5.9, 47.98], [2.19, 7.75, 47.22], [3.17, 5.9, 46.47], [2.28, 7.75, 45.01], [3.25, 5.91, 44.25], [1.25, 5.91, 43.5], [3.27, 5.91, 42.03], [1.27, 5.91, 41.28], [2.24, 7.75, 40.53], [1.29, 5.91, 39.06], [2.26, 7.75, 38.31], [3.23, 5.91, 37.55], [2.39, 7.74, 36.06], [3.31, 5.92, 35.36], [1.27, 5.81, 34.6], [3.2, 6.1, 33.04], [1.18, 5.66, 32.43], [2.86, 8.51, 31.15], [0.1, 4.06, 50.98], [4.14, 4.05, 50.15], [5.05, 5.9, 49.39], [4.18, 4.06, 47.98], [5.16, 5.91, 47.22], [0.2, 4.06, 46.47], [5.26, 5.91, 45.01], [0.28, 4.06, 44.25], [4.22, 4.06, 43.5], [0.3, 4.06, 42.03], [4.24, 4.06, 41.28], [5.21, 5.91, 40.53], [4.27, 4.06, 39.06], [5.23, 5.91, 38.31], [0.26, 4.06, 37.55], [5.3, 5.91, 36.13], [0.34, 4.04, 35.35], [4.18, 4.16, 34.62], [0.12, 3.92, 33.05], [4.15, 4.35, 32.39], [5.27, 6.05, 31.66], [0.1, 7.75, 50.98], [4.14, 7.74, 50.15], [5.05, 9.59, 49.39], [4.18, 7.75, 47.98], [5.16, 9.6, 47.22], [0.2, 7.75, 46.47], [5.26, 9.6, 45.01], [0.28, 7.75, 44.25], [4.22, 7.75, 43.5], [0.3, 7.75, 42.03], [4.24, 7.75, 41.28], [5.21, 9.6, 40.53], [4.27, 7.75, 39.06], [5.23, 9.6, 38.31], [0.26, 7.75, 37.55], [5.34, 9.59, 36.08], [0.39, 7.73, 35.31], [4.43, 7.69, 34.51], [0.68, 7.74, 33.03], [4.49, 7.9, 32.36], [5.54, 9.61, 31.55]], "largest_force_eV_per_A": 0.014}, "notes_on_the_results": {"known_limit": "Our DFT code often warns that a k-mesh, which is shifted off Γ, lacks the crystal's symmetry. For 107 bulk crystals with that warning, the HSE06 gaps were within 0.1 eV of VASP's. Its effect on the slabs is untested. ", "warnings": ["MgGeAs₂'s bare levels, and so the dipole, are those of its partly filled plane, and may be far from a real surface's. So may the line-up, where the crystals hardly bond.", "The joined cell has rearranged, moving an atom of As in MgGeAs₂ by 1.3 Å, and another search could end elsewhere."]}, "run_times": ["structure search with the learned potential PET-MAD and D3 (190 atoms): 592 s on 16 vCPUs (AMD EPYC).", "r²SCAN+rVV10 potentials and edges of a bulk crystal in our DFT code, 2 runs (3 to 8 atoms): 3 to 6 s each on 16 vCPUs (AMD EPYC).", "HSE06 band edges of a bulk crystal in our DFT code, 2 runs (3 to 8 atoms): 7 to 21 s each on 16 vCPUs (AMD EPYC, Intel Xeon).", "r²SCAN+rVV10 relaxation of a slab in our DFT code, 5 runs (64 to 190 atoms): 117 to 1,725 s each on 16 vCPUs (AMD EPYC).", "r²SCAN+rVV10 single point of a slab in our DFT code, 5 runs (64 to 190 atoms): 37 to 385 s each on 16 vCPUs (AMD EPYC)."]}